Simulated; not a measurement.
{"formula": "Sr8Rh3IrO16", "space_group": "I-4", "property": "Bader charges", "method": {"name": "r²SCAN, with Bader's analysis of the density", "program": "our DFT code", "known_error": "In our tests on over 100 crystals, our DFT code's and VASP's mean charges of an element differed by 0.01 e in the median, and by about 0.3 e at most, in perchlorates, where our DFT code's match a calculation with all the electrons."}, "notes": ["Sites are numbered by element in the order of the structure's list, and are given only where an element's atoms differ by 0.05 e or more.", "A Bader charge is not an oxidation state: in a salt it's usually smaller, and in an alloy it also counts how the atoms share the space.", "Our own script averages the atoms' charges, and gives any maximum of the density on a bond between two like atoms of a non-metal or metalloid to those atoms.", "Electrons between the atoms, as in an electride, count as an atom's unless the density has a maximum there.", "The values leave out spin–orbit coupling.", "The remaining notes are on the crystal's structure and ground state.", "Without a U, r²SCAN can turn an insulating oxide or halide with moments into a metal.", "The magnetic orders were compared without spin–orbit coupling, which is strong on Rh and Ir, and can change which is lowest.", "r²SCAN can give a metal moments that are too large, or that the real one lacks, and can choose the wrong order."], "caution": "The crystal's structure or ground state is in some doubt; see the notes after the results.", "values": {"mean_charges_e": {"Sr": 1.6, "Rh": 1.53, "Ir": 1.92, "O": -1.21}, "charges_of_unlike_sites_e": {"Rh1": 1.56, "Rh2": 1.56, "Rh3": 1.47, "O1": -1.32, "O2": -1.32, "O3": -1.33, "O4": -1.28, "O5": -1.1, "O6": -1.1}, "mean_basin_volumes_Å3": {"Sr": 16.4, "Rh": 10.8, "Ir": 11.2, "O": 13.2}}, "structure": {"cell": {"a": 5.459, "c": 25.865}, "sites": [["Sr", "4e", 0, 0, 0.1746], ["Sr", "4e", 0, 0, 0.3254], ["Sr", "4f", 0, 0.5, 0.0735], ["Sr", "4f", 0, 0.5, 0.5727], ["Rh", "2a", 0, 0, 0], ["Rh", "2b", 0, 0, 0.5], ["Rh", "2c", 0, 0.5, 0.25], ["Ir", "2d", 0, 0.5, 0.75], ["O", "4e", 0, 0, 0.0799], ["O", "4e", 0, 0, 0.4201], ["O", "4f", 0, 0.5, 0.1695], ["O", "4f", 0, 0.5, 0.6718], ["O", "8g", 0.1926, 0.1981, 0.75], ["O", "8g", 0.201, 0.299, 0]], "relaxed_in": "r²SCAN", "starting_structure": "a guess, made by putting other elements into another crystal's structure, and relaxing or resizing it with learned potentials"}, "ground_state": {"method": "r²SCAN", "program": "our DFT code", "energy_above_hull_meV_per_atom": 0, "magnetic_order": "ferromagnetic", "kind_of_order_is_decided_in_this_method": false}, "notes_on_the_results": {"notes": ["The remaining notes are on the crystal's structure and ground state.", "The magnetic order is undecided, since the lowest states are too close to rank with confidence.", "The Rh and Ir ions lie on a symmetry axis and, by a rough count from the net moment, may have their d level partly filled. Uniform strains that split it led to no clearly lower state, but no run started from a Jahn–Teller distortion that alternates from ion to ion. So r²SCAN could have missed a gap that needs such a distortion, or an order of the orbitals or charges.", "Spin–orbit coupling takes the ground state's largest spin moment from 0.72 to 0.45 μB."]}, "run_times": {"this_property": ["Our DFT code, r²SCAN single point with Bader charges (28 atoms, 392 k-points, spin-polarised): 4.4 min on 16 vCPUs (AMD EPYC)."]}}